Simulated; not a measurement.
{"formula": "K2HgSi4O10", "space_group": "P-1", "property": "Bader charges", "method": {"name": "r²SCAN, with Bader's analysis of the density", "program": "our DFT code", "known_error": "In our tests on over 100 crystals, our DFT code's and VASP's mean charges of an element differed by 0.01 e in the median, and by about 0.3 e at most, in perchlorates, where our DFT code's match a calculation with all the electrons."}, "notes": ["Sites are numbered by element in the order of the structure's list, and are given only where an element's atoms differ by 0.05 e or more.", "A Bader charge is not an oxidation state: in a salt it's usually smaller, and in an alloy it also counts how the atoms share the space.", "Our own script averages the atoms' charges, and gives any maximum of the density on a bond between two like atoms of a non-metal or metalloid to those atoms.", "The values leave out spin–orbit coupling.", "The remaining notes are on the crystal's structure and ground state.", "The gap in r²SCAN is typically 20 to 30% too narrow, by our tests."], "values": {"mean_charges_e": {"K": 0.88, "Hg": 1.14, "Si": 3.33, "O": -1.62}, "charges_of_unlike_sites_e": {"O1": -1.69, "O2": -1.54, "O3": -1.7, "O4": -1.45, "O5": -1.7, "O6": -1.7, "O7": -1.7, "O8": -1.58, "O9": -1.48, "O10": -1.7}, "mean_basin_volumes_Å3": {"K": 20.1, "Hg": 21.9, "Si": 2.8, "O": 17.7}}, "structure": {"cell": {"a": 7.119, "b": 8.177, "c": 10.411, "alpha": 104.44, "beta": 99.3, "gamma": 114.53}, "sites": [["K", "2i", 0.1616, 0.3062, 0.0044], ["K", "2i", 0.2314, 0.7399, 0.4093], ["Hg", "2i", 0.267, 0.2418, 0.5881], ["Si", "2i", 0.1222, 0.8852, 0.7377], ["Si", "2i", 0.2749, 0.6101, 0.8027], ["Si", "2i", 0.3125, 0.1255, 0.2606], ["Si", "2i", 0.4147, 0.7973, 0.1298], ["O", "2i", 0.0802, 0.119, 0.2025], ["O", "2i", 0.1088, 0.9197, 0.5948], ["O", "2i", 0.1189, 0.6787, 0.7233], ["O", "2i", 0.1691, 0.3813, 0.7418], ["O", "2i", 0.2829, 0.6691, 0.9652], ["O", "2i", 0.2826, 0.9159, 0.1743], ["O", "2i", 0.3407, 0.0515, 0.8646], ["O", "2i", 0.4075, 0.6618, 0.215], ["O", "2i", 0.3918, 0.1703, 0.4234], ["O", "2i", 0.4816, 0.2832, 0.2092]], "relaxed_in": "r²SCAN", "starting_structure": "a guess, made by putting other elements into another crystal's structure, and relaxing or resizing it with learned potentials"}, "ground_state": {"method": "r²SCAN", "program": "our DFT code", "energy_above_hull_meV_per_atom": 0, "magnetic_order": "none"}, "run_times": {"this_property": ["Our DFT code, r²SCAN single point with Bader charges (34 atoms, 96 k-points): 40 s on 16 vCPUs (Intel Xeon)."]}}